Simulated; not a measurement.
{"series": "Thermal ALD on C54-TiSi₂(111) from TiBr4", "what_changes": "the co-reactant", "about": "These values are gathered from the members' own records, and the series may have further members that aren't given here. A pair of members is compared in the methods that have both. The methods disagree on it if two put it in opposite orders, each by more than any stated margin, and it's otherwise too close to tell if one is within that margin. Signs are counted likewise. A percentage is null where the mean size is within the margin. Agreement between methods doesn't show that they're right.", "quantities": [{"quantity": "the lowest temperature at which the film grows, limited or not, in K", "methods_and_checks": ["Our own mean-field simulations of thermal ALD on one face of the film, every 25 °C from 50 to 650 °C, with rate constants from plane-wave DFT: rev-vdW-DF2's structures and vibrations, and each functional's single points. Doses are 10 Pa of the precursor for 2 s and 100 Pa of each co-reactant for 10 s. optB88-vdW is close kin to rev-vdW-DF2, and RPBE has no dispersion, which can give a molecule a false barrier to landing. The model has only the film's own surface and buries free carbon only where a quantity says so, so it can miss the decomposition that ends a real window. It assumes that by-products never return, so that an uphill cycle can run, that a dose of Si or B limits itself, and that just one layer of a compound film can react in a cycle, and mixes freely. It also assumes that H and a co-reactant's own species don't crowd the precursor's, though in DFT's layers they do. Many windows rest on that, so a note gives rev-vdW-DF2's value with shared crowding where it differs. Each cycle has its own list of steps, whose choice can change a carbon-bearing precursor's growth hundreds of times, and decide whether there is any. A full layer can jam, since a step's products need their whole size in it, which can give a false lack of growth. Growth counts as the film's where it's near its composition, the precursor doesn't go on depositing with its residues, and no one foreign solid stays favoured, with over one atom a nm² of its foreign elements on the face, through all the doses (in unlimited growth, the precursor's) of the last cycle, or of most of the last ones where they swing. One usually is after some dose, so a real film may be impure. Growth doesn't count as self-limited where a longer dose of the precursor, or of a co-reactant with Al or Zn, was found to raise the deposit steeply, to several layers. All four functionals put every checked deposition from a halide, a carbonyl or RuO4 too far uphill, by about half of its enthalpy's mean size, so a lack of growth, or etching, may be false even where they agree. This model missed our pass mark against published processes (70% of each outcome right, and temperatures within 50 K, better than guessing their median and 75% in order). So did an earlier version, whose cases guided its changes. It ran at its own doses, on flat faces, and is fitted to no case, but wasn't built blind to any. Growth counted, self-limited or not, at any temperature that the paper tried, unless one foreign solid stayed favoured. The figures are rev-vdW-DF2's. Its new cases are too few for a pass. Of 6 processes that grew the metal, it grew it in 3, but all of those are just old cases with one more dose. In 6 that grew an oxide or a nitride, it grew no metal, but nothing else either. For 7 precursors, its temperatures of decomposition were a mean 219 K from the published ones (42% of the absolute temperature; +162 K with its sign), or 120 K (23%; +40 K) if their carbon can become graphite, against 85 K for guessing their median. Many of the published ones are only upper bounds, and one is disputed. On the old cases, which are no test of the changes, it grew the metal in 19 of the 24 that did (RPBE in 4, and rev-vdW-DF2 in 2 if every adsorbate crowds every other), and wrongly in 3 of the 11 that didn't. It was off by 78 K (16%; +58 K) in 18 lowest reported temperatures of growth, against 47 K for guessing, and by 267 K (50%; +255 K) in 8 of decomposition, or 126 K (24%; +37 K) with graphite, against 86 K. Temperatures outside 50 to 650 °C count as those ends, and without graphite 9 of the 15 precursors didn't decompose below 650 °C. Most of the processes that grew the metal burn the ligands of Ru, Rh or Ir, and none confirms the model's growth from a chloride, or of a silicide or an aluminide. The model also missed our pass mark on published processes for Co, Cu, Ni, Pt, W and four nitrides, with no silicide or aluminide among them. They were listed beforehand, but the model was then changed after runs on closely related cycles, and a few weren't calculated. In rev-vdW-DF2 it grew the metal in 13 of 15 that did (7 if every adsorbate crowds every other, and 4 in RPBE), though two of those were only a Cu precursor's own decomposition. The count stayed at 13 until more of nitrogen's steps were added, which made it 14, but that came after these results had been seen, so the gain is no test. It grew the metal in just 2 of 12 more that had been set aside as poorer tests. It grew a conducting nitride in 2 of 10 that did, and only from 450 °C. Of 28 that gave an oxide, another nitride or nothing, it wrongly grew the conductor in 11 (4 with that crowding), and nothing in 14. With O₂ or O₃ as the only co-reactant, all 12 processes of Co, Cu, Ni and W really gave oxides, but it gave the metal in 7. It was off by a mean 122 K (23% of the absolute temperature; +89 K with its sign) in 11 lowest reported temperatures of growth, most of all on the nitrides, against 79 K for guessing their median. In 11 temperatures of decomposition, many only bounds and none on Cu or Ni, it was off by 264 K (51%; +264 K), or 135 K (26%; +84 K) with graphite, against 66 K. Those figures count as 650 °C the 2 that didn't grow below that, and the 7 that didn't decompose (1 with graphite)."], "members": [{"member": "Si2Cl6 and then H2", "note": "None up to 923 K in rev-vdW-DF2, r²SCAN+rVV10, optB88-vdW and RPBE. Near or below the simulated amounts of Si*, DFT's layers rebuild the face or react, so their saturation is unsure, and a real face may go on reacting."}, {"member": "Si2H6", "note": "None up to 923 K in r²SCAN+rVV10, optB88-vdW and RPBE. With shared crowding, none. Up to 400 °C the film is etched as TiBr3 in only some functionals (400 °C in r²SCAN+rVV10), so that may be their error. Near or below the simulated amounts of Si*, DFT's layers rebuild the face or react, so their saturation is unsure, and a real face may go on reacting.", "rev-vdW-DF2": 598.0}, {"member": "Si3H8", "note": "None up to 923 K in rev-vdW-DF2, r²SCAN+rVV10, optB88-vdW and RPBE. Near or below the simulated amounts of Si*, DFT's layers rebuild the face or react, so their saturation is unsure, and a real face may go on reacting."}, {"member": "SiCl4 and then H2", "note": "None up to 923 K in rev-vdW-DF2, r²SCAN+rVV10, optB88-vdW and RPBE. Near or below the simulated amounts of Si*, DFT's layers rebuild the face or react, so their saturation is unsure, and a real face may go on reacting."}, {"member": "SiH2Cl2", "note": "None up to 923 K in rev-vdW-DF2, r²SCAN+rVV10, optB88-vdW and RPBE. Near or below the simulated amounts of Si*, DFT's layers rebuild the face or react, so their saturation is unsure, and a real face may go on reacting."}, {"member": "SiH2I2", "note": "None up to 923 K in rev-vdW-DF2, r²SCAN+rVV10, optB88-vdW and RPBE. Near or below the simulated amounts of Si*, DFT's layers rebuild the face or react, so their saturation is unsure, and a real face may go on reacting."}, {"member": "SiH3CH3", "note": "None up to 923 K in rev-vdW-DF2, r²SCAN+rVV10, optB88-vdW and RPBE. Near or below the simulated amounts of C* and Si*, DFT's layers rebuild the face or react, so their saturation is unsure, and a real face may go on reacting."}, {"member": "SiH3Cl", "note": "None up to 923 K in RPBE. With shared crowding, none. At 375 °C in r²SCAN+rVV10 the cycles don't settle, but swing, and their mean is given. Such swings need the model's uniform layer, and may not be real. Near or below the simulated amounts of Si*, DFT's layers rebuild the face or react, so their saturation is unsure, and a real face may go on reacting.", "rev-vdW-DF2": 598.0, "r²SCAN+rVV10": 623.0, "optB88-vdW": 523.0}, {"member": "SiH3N(CH3)2", "note": "None up to 923 K in rev-vdW-DF2, r²SCAN+rVV10, optB88-vdW and RPBE. The cycles already deposit from 723 K in rev-vdW-DF2 (solid C) and 723 K in optB88-vdW (solid C), and only the favouring of that solid keeps this from counting. How much of it would form wasn't calculated. Near or below the simulated amounts of C* and Si*, DFT's layers rebuild the face or react, so their saturation is unsure, and a real face may go on reacting."}, {"member": "SiH4", "note": "None up to 923 K in RPBE. With shared crowding, none. Near or below the simulated amounts of Si*, DFT's layers rebuild the face or react, so their saturation is unsure, and a real face may go on reacting.", "rev-vdW-DF2": 373.0, "r²SCAN+rVV10": 373.0, "optB88-vdW": 498.0}, {"member": "SiH4 and then H2", "note": "None up to 923 K in RPBE. With shared crowding, none. Near or below the simulated amounts of Si*, DFT's layers rebuild the face or react, so their saturation is unsure, and a real face may go on reacting.", "rev-vdW-DF2": 373.0, "r²SCAN+rVV10": 373.0, "optB88-vdW": 498.0}, {"member": "SiHCl3 and then H2", "note": "None up to 923 K in rev-vdW-DF2, r²SCAN+rVV10, optB88-vdW and RPBE. In rev-vdW-DF2 at 100 to 400 °C a dose converts or removes nearly all of the main solid in the one layer within reach, so with a deeper reach it might go on. Near or below the simulated amounts of Cl* and Si*, DFT's layers rebuild the face or react, so their saturation is unsure, and a real face may go on reacting."}], "agreement": {"margin": 25.0, "all methods": {"on_each_member's_sign": {"agree": 3, "disagree": 0}, "on_each_pair's_order": {"agree": 0, "disagree": 0, "too_close_to_tell": 3}}, "r²SCAN+rVV10 against rev-vdW-DF2": {"on_each_member's_sign": {"agree": 3, "disagree": 0}, "on_each_pair's_order": {"agree": 2, "disagree": 0, "too_close_to_tell": 1}, "mean_difference": 8.33, "mean_absolute_difference_as_percent_of_the_mean_size": 1.9, "mean_absolute_difference_in_changes_between_members_as_percent_of_their_mean_size": 11.1}, "optB88-vdW against rev-vdW-DF2": {"on_each_member's_sign": {"agree": 3, "disagree": 0}, "on_each_pair's_order": {"agree": 0, "disagree": 0, "too_close_to_tell": 3}, "mean_difference": 58.3, "mean_absolute_difference_as_percent_of_the_mean_size": 24.2, "mean_absolute_difference_in_changes_between_members_as_percent_of_their_mean_size": 88.9}}}, {"quantity": "the width of the film's window of self-limited growth up to 400 °C, in K (25 for each temperature in it)", "methods_and_checks": ["Our own mean-field simulations of thermal ALD on one face of the film, every 25 °C from 50 to 650 °C, with rate constants from plane-wave DFT: rev-vdW-DF2's structures and vibrations, and each functional's single points. Doses are 10 Pa of the precursor for 2 s and 100 Pa of each co-reactant for 10 s. optB88-vdW is close kin to rev-vdW-DF2, and RPBE has no dispersion, which can give a molecule a false barrier to landing. The model has only the film's own surface and buries free carbon only where a quantity says so, so it can miss the decomposition that ends a real window. It assumes that by-products never return, so that an uphill cycle can run, that a dose of Si or B limits itself, and that just one layer of a compound film can react in a cycle, and mixes freely. It also assumes that H and a co-reactant's own species don't crowd the precursor's, though in DFT's layers they do. Many windows rest on that, so a note gives rev-vdW-DF2's value with shared crowding where it differs. Each cycle has its own list of steps, whose choice can change a carbon-bearing precursor's growth hundreds of times, and decide whether there is any. A full layer can jam, since a step's products need their whole size in it, which can give a false lack of growth. Growth counts as the film's where it's near its composition, the precursor doesn't go on depositing with its residues, and no one foreign solid stays favoured, with over one atom a nm² of its foreign elements on the face, through all the doses (in unlimited growth, the precursor's) of the last cycle, or of most of the last ones where they swing. One usually is after some dose, so a real film may be impure. Growth doesn't count as self-limited where a longer dose of the precursor, or of a co-reactant with Al or Zn, was found to raise the deposit steeply, to several layers. All four functionals put every checked deposition from a halide, a carbonyl or RuO4 too far uphill, by about half of its enthalpy's mean size, so a lack of growth, or etching, may be false even where they agree. This model missed our pass mark against published processes (70% of each outcome right, and temperatures within 50 K, better than guessing their median and 75% in order). So did an earlier version, whose cases guided its changes. It ran at its own doses, on flat faces, and is fitted to no case, but wasn't built blind to any. Growth counted, self-limited or not, at any temperature that the paper tried, unless one foreign solid stayed favoured. The figures are rev-vdW-DF2's. Its new cases are too few for a pass. Of 6 processes that grew the metal, it grew it in 3, but all of those are just old cases with one more dose. In 6 that grew an oxide or a nitride, it grew no metal, but nothing else either. For 7 precursors, its temperatures of decomposition were a mean 219 K from the published ones (42% of the absolute temperature; +162 K with its sign), or 120 K (23%; +40 K) if their carbon can become graphite, against 85 K for guessing their median. Many of the published ones are only upper bounds, and one is disputed. On the old cases, which are no test of the changes, it grew the metal in 19 of the 24 that did (RPBE in 4, and rev-vdW-DF2 in 2 if every adsorbate crowds every other), and wrongly in 3 of the 11 that didn't. It was off by 78 K (16%; +58 K) in 18 lowest reported temperatures of growth, against 47 K for guessing, and by 267 K (50%; +255 K) in 8 of decomposition, or 126 K (24%; +37 K) with graphite, against 86 K. Temperatures outside 50 to 650 °C count as those ends, and without graphite 9 of the 15 precursors didn't decompose below 650 °C. Most of the processes that grew the metal burn the ligands of Ru, Rh or Ir, and none confirms the model's growth from a chloride, or of a silicide or an aluminide. The model also missed our pass mark on published processes for Co, Cu, Ni, Pt, W and four nitrides, with no silicide or aluminide among them. They were listed beforehand, but the model was then changed after runs on closely related cycles, and a few weren't calculated. In rev-vdW-DF2 it grew the metal in 13 of 15 that did (7 if every adsorbate crowds every other, and 4 in RPBE), though two of those were only a Cu precursor's own decomposition. The count stayed at 13 until more of nitrogen's steps were added, which made it 14, but that came after these results had been seen, so the gain is no test. It grew the metal in just 2 of 12 more that had been set aside as poorer tests. It grew a conducting nitride in 2 of 10 that did, and only from 450 °C. Of 28 that gave an oxide, another nitride or nothing, it wrongly grew the conductor in 11 (4 with that crowding), and nothing in 14. With O₂ or O₃ as the only co-reactant, all 12 processes of Co, Cu, Ni and W really gave oxides, but it gave the metal in 7. It was off by a mean 122 K (23% of the absolute temperature; +89 K with its sign) in 11 lowest reported temperatures of growth, most of all on the nitrides, against 79 K for guessing their median. In 11 temperatures of decomposition, many only bounds and none on Cu or Ni, it was off by 264 K (51%; +264 K), or 135 K (26%; +84 K) with graphite, against 66 K. Those figures count as 650 °C the 2 that didn't grow below that, and the 7 that didn't decompose (1 with graphite)."], "members": [{"member": "Si2Cl6 and then H2", "note": "Near or below the simulated amounts of Si*, DFT's layers rebuild the face or react, so their saturation is unsure, and a real face may go on reacting.", "rev-vdW-DF2": 0.0, "r²SCAN+rVV10": 0.0, "optB88-vdW": 0.0, "RPBE": 0.0}, {"member": "Si2H6", "note": "With shared crowding, 0 K. Up to 400 °C the film is etched as TiBr3 in only some functionals (400 °C in r²SCAN+rVV10), so that may be their error. Near or below the simulated amounts of Si*, DFT's layers rebuild the face or react, so their saturation is unsure, and a real face may go on reacting.", "rev-vdW-DF2": 100.0, "r²SCAN+rVV10": 0.0, "optB88-vdW": 0.0, "RPBE": 0.0}, {"member": "Si3H8", "note": "Near or below the simulated amounts of Si*, DFT's layers rebuild the face or react, so their saturation is unsure, and a real face may go on reacting.", "rev-vdW-DF2": 0.0, "r²SCAN+rVV10": 0.0, "optB88-vdW": 0.0, "RPBE": 0.0}, {"member": "SiCl4 and then H2", "note": "Near or below the simulated amounts of Si*, DFT's layers rebuild the face or react, so their saturation is unsure, and a real face may go on reacting.", "rev-vdW-DF2": 0.0, "r²SCAN+rVV10": 0.0, "optB88-vdW": 0.0, "RPBE": 0.0}, {"member": "SiH2Cl2", "note": "Near or below the simulated amounts of Si*, DFT's layers rebuild the face or react, so their saturation is unsure, and a real face may go on reacting.", "rev-vdW-DF2": 0.0, "r²SCAN+rVV10": 0.0, "optB88-vdW": 0.0, "RPBE": 0.0}, {"member": "SiH2I2", "note": "Near or below the simulated amounts of Si*, DFT's layers rebuild the face or react, so their saturation is unsure, and a real face may go on reacting.", "rev-vdW-DF2": 0.0, "r²SCAN+rVV10": 0.0, "optB88-vdW": 0.0, "RPBE": 0.0}, {"member": "SiH3CH3", "note": "Near or below the simulated amounts of C* and Si*, DFT's layers rebuild the face or react, so their saturation is unsure, and a real face may go on reacting.", "rev-vdW-DF2": 0.0, "r²SCAN+rVV10": 0.0, "optB88-vdW": 0.0, "RPBE": 0.0}, {"member": "SiH3Cl", "note": "With shared crowding, 0 K. At 375 °C in r²SCAN+rVV10 the cycles don't settle, but swing, and their mean is given. Such swings need the model's uniform layer, and may not be real. Near or below the simulated amounts of Si*, DFT's layers rebuild the face or react, so their saturation is unsure, and a real face may go on reacting.", "rev-vdW-DF2": 100.0, "RPBE": 0.0}, {"member": "SiH3N(CH3)2", "note": "Near or below the simulated amounts of C* and Si*, DFT's layers rebuild the face or react, so their saturation is unsure, and a real face may go on reacting.", "rev-vdW-DF2": 0.0, "r²SCAN+rVV10": 0.0, "optB88-vdW": 0.0, "RPBE": 0.0}, {"member": "SiH4", "note": "With shared crowding, 0 K. Near or below the simulated amounts of Si*, DFT's layers rebuild the face or react, so their saturation is unsure, and a real face may go on reacting.", "RPBE": 0.0}, {"member": "SiH4 and then H2", "note": "With shared crowding, 0 K. Near or below the simulated amounts of Si*, DFT's layers rebuild the face or react, so their saturation is unsure, and a real face may go on reacting.", "RPBE": 0.0}, {"member": "SiHCl3 and then H2", "note": "In rev-vdW-DF2 at 100 to 400 °C a dose converts or removes nearly all of the main solid in the one layer within reach, so with a deeper reach it might go on. Near or below the simulated amounts of Cl* and Si*, DFT's layers rebuild the face or react, so their saturation is unsure, and a real face may go on reacting.", "rev-vdW-DF2": 0.0, "r²SCAN+rVV10": 0.0, "optB88-vdW": 0.0, "RPBE": 0.0}]}]}